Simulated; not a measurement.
{"property": "nucleation of a metal on a surface: a small cluster, flat against heaped", "metal": "Cu", "atoms": 3, "substrate": "W(110), with half a layer of O in threefold hollows (2×1)", "series": ["Cu clusters on W(110), with half a layer of O in threefold hollows (2×1), by the number of atoms", "Clusters of 3 atoms on W(110), with half a layer of O in threefold hollows (2×1), by the metal", "Clusters of 3 Cu atoms, by the substrate"], "slab": "The slab was cut from the bulk crystal, with 4 atomic layers. The lowest 2 are held at the bulk's places. Its cell has 72 atoms.", "method": "Plane-wave PAW DFT, with a dipole correction, a 3×3 k-mesh and 0.15 eV of Gaussian smearing, from which the energies are extrapolated to none. r²SCAN+rVV10 (cutoff 570 eV) chose the structures. RPBE (510 eV) and PBEsol (510 eV) relaxed those again wherever they give a value, with no wider search. All are on r²SCAN+rVV10's lattice. In the DFT code each final energy had a search for lower electronic states with collinear spins, which doesn't try every magnetic order. There is no spin–orbit, zero-point or thermal term, and no vibrations were calculated. The free atom is in each method's lowest state, which needn't be the real atom's.", "search": "The learned potentials PET-MAD-S v1.6.0 and PET-OMat-S v1.0.0 (with D3) and a third one relaxed 370 random, grown and altered starts, and any that split or came within 4.3 Å of its periodic image was dropped. r²SCAN+rVV10 at 450 eV on a 2×2 k-mesh shifted off Γ began to relax 18 of their low structures, and went on with 3, of which 2 had the full settings. A potential also chose some of the relaxations' steps, but every structure here ends on DFT's own forces (at most 0.06 eV/Å, or 0.08 in the other relaxed methods).", "definitions": "A cluster is heaped if an atom sits on top of others, or stands over 1.2 Å above one and clearly further from the slab, so an upright one counts. Any other is called flat, and can be tilted, puckered or even three-dimensional. Either may be a saddle. One under which a bond of the slab has parted counts apart, as reacted. Reactions, alloying and defects weren't searched for. But for their difference, the energies are of the lower of flat and heaped, and a positive binding is a gain.", "known_errors": "This method missed our own marks against measurements. In r²SCAN+rVV10, dimers' binding on metals had a median error of 47% (0.09 eV; always guessing the measured median gives 34%), too strong in 6 of 14, with the right sign in 10 of 11 changes over 0.1 eV. Lone atoms' binding, nearly all on metals, had a median error of 26% (0.53 eV; always guessing the measured median gives 15%), too strong in 21 of 26, with the right sign in 48 of 62 changes over 0.1 eV. Whether the flat cluster of six is the lower gave the observed wetting in 50 of 59 pairs, and wrongly said 'wets' in 9 and 'does not wet' in 0, while guessing that metals alone are wetted gets 50. No nitride, silica or passivated face was among these. A search of twice the effort from another seed, on 25 random pairs of this sort, ended over 0.1 eV lower for 8 of 129 structures and as much higher for 1 (by at most 1.2 eV, or 11% of that one's binding against free atoms). It found 6 forms that the first hadn't, and missed 3. With a denser mesh (and a metal one layer thicker) or a wider sheet, the binding per atom of 12 clusters of four against free atoms moved by at most 0.09 eV (2%). Heaped less flat moved by at most 0.11 eV (10% of its mean size), but for one case whose new search missed the lowest heap, by 2.0 eV.", "energies_eV": {"heaped less flat, for the whole cluster (positive if flat is lower)": {"r²SCAN+rVV10": 0.99, "RPBE": 0.58, "PBEsol": 0.99}, "binding per atom, against lone adatoms": {"r²SCAN+rVV10": 0.26, "RPBE": 0.18, "PBEsol": 0.24}, "binding of the last atom, against a lone adatom": {"r²SCAN+rVV10": 0.41, "RPBE": 0.29, "PBEsol": 0.38}, "energy per atom over the bulk metal": {"r²SCAN+rVV10": 0.69, "RPBE": 0.53, "PBEsol": 0.65}, "binding per atom, against free atoms": {"r²SCAN+rVV10": 3.44, "RPBE": 2.51, "PBEsol": 3.42}}, "agreement_on_the_sign": {"heaped less flat, for the whole cluster (positive if flat is lower)": "all 3 methods agree", "binding per atom, against lone adatoms": "all 3 methods agree"}, "structures_in_r²SCAN+rVV10": {"surface_cell_ang": [[10.95, 0.0], [-3.65, 10.32]], "flat": {"shape": "a line", "raised_atoms": 0, "distances_between_neighbours_ang": [2.52, 2.52], "each_atom's_nearest_in_the_slab_ang": ["W 2.55, W 2.62, W 2.72, O 2.73", "W 2.46, O 2.57, W 2.61", "W 2.58, W 2.58, W 2.63, O 2.83"], "heights_over_the_clean_slab's_highest_atom_but_H_ang": [0.84, 0.78, 0.81], "largest_move_of_a_slab_atom_but_H_ang": 0.13, "bader_charge_e": -0.18, "atoms'_Hirshfeld_moments_muB": [0.0, 0.0, 0.0], "moment_of_the_cell_muB": 0.0, "work_function_eV": 4.54, "binding_within_the_cluster_lifted_off_and_frozen_eV": 3.11, "binding_of_that_frozen_cluster_to_the_slab_eV": 7.23, "distance_to_its_periodic_image_ang": 5.9, "atoms_from_its_middle_ang": ["Cu 0.01 0.00 0.03", "Cu 0.73 -2.41 -0.03", "Cu -0.74 2.41 0.00"], "nearest_slab_atoms_ang": ["W 1.54 -1.09 -1.94", "W 0.64 1.47 -1.96", "O -1.65 -3.00 -0.78", "W -2.03 1.28 -1.93", "W -0.22 -3.89 -1.95", "W -1.13 -1.30 -1.94", "W -0.30 4.07 -1.99", "O -2.56 -0.41 -0.78", "O -3.46 2.22 -0.78", "W 2.42 -3.72 -1.92", "O 2.16 2.30 -0.78", "O 3.07 -0.28 -0.77", "O 1.18 4.86 -0.79", "W -2.91 3.88 -1.93", "O 3.90 -2.89 -0.78"]}, "heaped": {"shape": "planar", "raised_atoms": 1, "distances_between_neighbours_ang": [2.32, 2.32, 2.51], "each_atom's_nearest_in_the_slab_ang": ["W 2.62, W 2.63, W 2.64, O 2.85, O 3.00", "W 2.55, W 2.63, O 2.72, W 2.73", "O 3.87"], "heights_over_the_clean_slab's_highest_atom_but_H_ang": [0.85, 0.84, 2.79], "largest_move_of_a_slab_atom_but_H_ang": 0.1, "bader_charge_e": -0.09, "atoms'_Hirshfeld_moments_muB": [0.0, 0.0, 0.0], "moment_of_the_cell_muB": 0.0, "work_function_eV": 4.54, "binding_within_the_cluster_lifted_off_and_frozen_eV": 3.92, "binding_of_that_frozen_cluster_to_the_slab_eV": 5.42, "distance_to_its_periodic_image_ang": 8.4, "atoms_from_its_middle_ang": ["Cu -0.39 1.20 -0.64", "Cu 0.37 -1.20 -0.65", "Cu 0.02 0.00 1.30"], "nearest_slab_atoms_ang": ["W 0.98 0.24 -2.66", "W -0.77 -2.51 -2.63", "W -1.69 0.08 -2.64", "W 0.07 2.81 -2.67", "O -2.20 -1.59 -1.48", "W 1.87 -2.36 -2.62", "O -3.11 1.02 -1.48", "O 2.49 1.07 -1.48", "O 3.35 -1.54 -1.47", "O 1.53 3.64 -1.47", "W -2.55 2.67 -2.61"]}}, "lone_adatom": {"binding_against_the_free_atom_eV": {"r²SCAN+rVV10": 3.19, "RPBE": 2.33, "PBEsol": 3.18}, "in_r²SCAN+rVV10": {"each_atom's_nearest_in_the_slab_ang": ["W 2.54, W 2.58, W 2.63, O 2.75"], "heights_over_the_clean_slab's_highest_atom_but_H_ang": [0.77], "largest_move_of_a_slab_atom_but_H_ang": 0.07, "bader_charge_e": -0.02, "atoms'_Hirshfeld_moments_muB": [0.0], "moment_of_the_cell_muB": 0.0, "work_function_eV": 4.77}}, "free_atom's_unpaired_electrons": {"r²SCAN+rVV10": 1.0, "RPBE": 1.0, "PBEsol": 1.0}, "bulk_metal_cohesive_energy_eV": {"r²SCAN+rVV10": 4.14, "RPBE": 3.04, "PBEsol": 4.08}, "clean_slab_in_r²SCAN+rVV10": {"work_function_eV": 5.13}, "other_runs": "Those of the lone adatom, the clean slab and the other references are in this pair's record of two atoms, and each smaller cluster's in its own.", "run_times": ["relaxations with a learned potential, and not DFT, 4 runs (75 atoms): 1 to 12 s each on one shared H100.", "search for a cluster's structures on the learned potential PET-MAD-S v1.6.0 (75 atoms): 287 s on 8 vCPUs (AMD EPYC).", "search for a cluster's structures on the learned potential PET-OMat-S v1.0.0 (75 atoms): 225 s on 8 vCPUs (AMD EPYC).", "r²SCAN+rVV10 points of a first look at a cluster, in the DFT code, 9 runs (75 atoms): 68 to 125 s each on 8 vCPUs (AMD EPYC, Intel Xeon).", "r²SCAN+rVV10 points of a first look at a cluster (first steps chosen on PET-MAD-S v1.6.0, corrected to them), in the DFT code, 4 runs (75 atoms): 81 to 142 s each on 8 vCPUs (AMD EPYC, Intel Xeon).", "r²SCAN+rVV10 points of a first look at a cluster (first steps chosen on PET-OMat-S v1.0.0, corrected to them), in the DFT code, 5 runs (75 atoms): 82 to 189 s each on 8 vCPUs (AMD EPYC, Intel Xeon).", "r²SCAN+rVV10 points that relax a cluster (first steps chosen on PET-OMat-S v1.0.0, corrected to them), in the DFT code (75 atoms): 220 s on 8 vCPUs (AMD EPYC).", "r²SCAN+rVV10 points that relax a cluster, with the search for lower states (first steps chosen on PET-MAD-S v1.6.0, corrected to them), in the DFT code (75 atoms): 1,313 s on 16 vCPUs (Intel Xeon).", "r²SCAN+rVV10 points that relax a cluster, with the search for lower states (first steps chosen on PET-OMat-S v1.0.0, corrected to them), in the DFT code (75 atoms): 1,231 s on 16 vCPUs (AMD EPYC).", "RPBE points that relax a cluster, with the search for lower states (first steps chosen on PET-MAD-S v1.6.0, corrected to them), in the DFT code (75 atoms): 444 s on 16 vCPUs (AMD EPYC).", "PBEsol points that relax a cluster, with the search for lower states (first steps chosen on PET-MAD-S v1.6.0, corrected to them), in the DFT code (75 atoms): 307 s on 16 vCPUs (AMD EPYC).", "r²SCAN+rVV10 single points of a cluster lifted off its slab, with the search for lower states, in the DFT code, 2 runs (3 atoms): 86 to 111 s each on 8 vCPUs (Intel Xeon).", "RPBE points that relax a cluster, with the search for lower states (first steps chosen on PET-OMat-S v1.0.0, corrected to them), in the DFT code (75 atoms): 844 s on 16 vCPUs (AMD EPYC).", "PBEsol points that relax a cluster, with the search for lower states (first steps chosen on PET-OMat-S v1.0.0, corrected to them), in the DFT code (75 atoms): 411 s on 16 vCPUs (AMD EPYC)."]}